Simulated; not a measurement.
{"series": "Vacancies, alone or with a guest, diffusing along the Σ19 (331)[1-10] symmetric tilt boundary of Si (diamond)", "what_changes": "the moving element or its charge", "about": "These values are gathered from the members' own records, and the series may have further members that aren't given here. A pair of members is compared in the methods that have both. The methods disagree on it if two put it in opposite orders, each by more than any stated margin, and it's otherwise too close to tell if one is within that margin. Signs are counted likewise. A percentage is null where the mean size is within the margin. Agreement between methods doesn't show that they're right.", "quantities": [{"quantity": "migration barrier in the easiest direction, in eV", "methods_and_checks": ["r²SCAN forms and saddles in the DFT code, from a learned potential's search, with the other methods as single points on those structures, scaled to their own lattices. They're at 0 K, with one defect in a small periodic cell. Each migration barrier counts from the lowest state in its own cell, so a boundary that binds the mover can have a higher one than the crystal and still carry more. A migration barrier leaves out the cost of forming the defect. A charged cell has no correction for its images. DD-PBE0 is a dielectric-dependent hybrid, whose share of exact exchange, 0.085, is one over r²SCAN's electronic permittivity of the host. Too few measurements could be compared to pass or fail our migration barriers in semiconductors. The mean error of r²SCAN was 1.39 eV for 5 activation energies of guests in polycrystalline Si, two of them of one guest (51% of their size, with 4 of ours too low). A dopant's measured one includes the cost of forming the defect that carries it, which a migration barrier doesn't. Counted instead from the dopant on its site, as we did only afterwards, As's two values are 30 and 33% too low."], "members": [{"member": "Ge in place of Si, with one Si vacancy, at charge 0", "note": "For Ge in place of Si, with one Si vacancy, at the boundary: the final single point at its lowest form is magnetic, which lowers it by 0.06 eV in r²SCAN, and it wasn't relaxed in that state.", "r²SCAN": 1.42, "HSE06": 1.51, "DD-PBE0": 1.33, "PBEsol": 1.09}, {"member": "As in place of Si, with one Si vacancy, at charge 0", "note": "For As in place of Si, with one Si vacancy, at the boundary: in DD-PBE0, the program doubts its electronic state at its highest point along [1-10].", "r²SCAN": 1.77, "HSE06": 1.96, "DD-PBE0": 1.68, "PBEsol": 1.42}], "agreement": {"margin": 0.05, "all methods": {"on_each_member's_sign": {"agree": 2, "disagree": 0}, "on_each_pair's_order": {"agree": 1, "disagree": 0}}, "HSE06 against r²SCAN": {"on_each_member's_sign": {"agree": 2, "disagree": 0}, "on_each_pair's_order": {"agree": 1, "disagree": 0}, "mean_difference": 0.14, "mean_absolute_difference_as_percent_of_the_mean_size": 8.8, "mean_absolute_difference_in_changes_between_members_as_percent_of_their_mean_size": 28.6}, "DD-PBE0 against r²SCAN": {"on_each_member's_sign": {"agree": 2, "disagree": 0}, "on_each_pair's_order": {"agree": 1, "disagree": 0}, "mean_difference": -0.09, "mean_absolute_difference_as_percent_of_the_mean_size": 5.6, "mean_absolute_difference_in_changes_between_members_as_percent_of_their_mean_size": 0.0}, "PBEsol against r²SCAN": {"on_each_member's_sign": {"agree": 2, "disagree": 0}, "on_each_pair's_order": {"agree": 1, "disagree": 0}, "mean_difference": -0.34, "mean_absolute_difference_as_percent_of_the_mean_size": 21.3, "mean_absolute_difference_in_changes_between_members_as_percent_of_their_mean_size": 5.7}}}, {"quantity": "segregation energy of the lowest state, in eV (negative where it's bound)", "methods_and_checks": ["r²SCAN forms and saddles in the DFT code, from a learned potential's search, with the other methods as single points on those structures, scaled to their own lattices. They're at 0 K, with one defect in a small periodic cell. Each migration barrier counts from the lowest state in its own cell, so a boundary that binds the mover can have a higher one than the crystal and still carry more. A migration barrier leaves out the cost of forming the defect. A charged cell has no correction for its images. DD-PBE0 is a dielectric-dependent hybrid, whose share of exact exchange, 0.085, is one over r²SCAN's electronic permittivity of the host. Too few measurements could be compared to pass or fail our migration barriers in semiconductors. The mean error of r²SCAN was 1.39 eV for 5 activation energies of guests in polycrystalline Si, two of them of one guest (51% of their size, with 4 of ours too low). A dopant's measured one includes the cost of forming the defect that carries it, which a migration barrier doesn't. Counted instead from the dopant on its site, as we did only afterwards, As's two values are 30 and 33% too low."], "members": [{"member": "Ge in place of Si, with one Si vacancy, at charge 0", "note": "For Ge in place of Si, with one Si vacancy, at the boundary: the final single point at its lowest form is magnetic, which lowers it by 0.06 eV in r²SCAN, and it wasn't relaxed in that state.", "r²SCAN": -1.09, "HSE06": -1.13, "DD-PBE0": -0.99, "PBEsol": -0.91}, {"member": "As in place of Si, with one Si vacancy, at charge 0", "note": "For As in place of Si, with one Si vacancy, at the boundary: in DD-PBE0, the program doubts its electronic state at its highest point along [1-10].", "r²SCAN": -0.99, "HSE06": -1.08, "DD-PBE0": -0.98, "PBEsol": -0.93}], "agreement": {"margin": 0.05, "all methods": {"on_each_member's_sign": {"agree": 2, "disagree": 0}, "on_each_pair's_order": {"agree": 0, "disagree": 0, "too_close_to_tell": 1}}, "HSE06 against r²SCAN": {"on_each_member's_sign": {"agree": 2, "disagree": 0}, "on_each_pair's_order": {"agree": 0, "disagree": 0, "too_close_to_tell": 1}, "mean_difference": -0.065, "mean_absolute_difference_as_percent_of_the_mean_size": 6.2, "mean_absolute_difference_in_changes_between_members_as_percent_of_their_mean_size": 50.0}, "DD-PBE0 against r²SCAN": {"on_each_member's_sign": {"agree": 2, "disagree": 0}, "on_each_pair's_order": {"agree": 0, "disagree": 0, "too_close_to_tell": 1}, "mean_difference": 0.055, "mean_absolute_difference_as_percent_of_the_mean_size": 5.3, "mean_absolute_difference_in_changes_between_members_as_percent_of_their_mean_size": 90.0}, "PBEsol against r²SCAN": {"on_each_member's_sign": {"agree": 2, "disagree": 0}, "on_each_pair's_order": {"agree": 0, "disagree": 0, "too_close_to_tell": 1}, "mean_difference": 0.12, "mean_absolute_difference_as_percent_of_the_mean_size": 11.5, "mean_absolute_difference_in_changes_between_members_as_percent_of_their_mean_size": 120.0}}}, {"quantity": "migration barrier in the easiest direction less the perfect crystal's, in eV", "methods_and_checks": ["r²SCAN forms and saddles in the DFT code, from a learned potential's search, with the other methods as single points on those structures, scaled to their own lattices. They're at 0 K, with one defect in a small periodic cell. Each migration barrier counts from the lowest state in its own cell, so a boundary that binds the mover can have a higher one than the crystal and still carry more. A migration barrier leaves out the cost of forming the defect. A charged cell has no correction for its images. DD-PBE0 is a dielectric-dependent hybrid, whose share of exact exchange, 0.085, is one over r²SCAN's electronic permittivity of the host. Too few measurements could be compared to pass or fail our migration barriers in semiconductors. The mean error of r²SCAN was 1.39 eV for 5 activation energies of guests in polycrystalline Si, two of them of one guest (51% of their size, with 4 of ours too low). A dopant's measured one includes the cost of forming the defect that carries it, which a migration barrier doesn't. Counted instead from the dopant on its site, as we did only afterwards, As's two values are 30 and 33% too low."], "members": [{"member": "Ge in place of Si, with one Si vacancy, at charge 0", "note": "For Ge in place of Si, with one Si vacancy, at the boundary: the final single point at its lowest form is magnetic, which lowers it by 0.06 eV in r²SCAN, and it wasn't relaxed in that state.", "r²SCAN": 0.91, "HSE06": 0.9, "DD-PBE0": 0.76, "PBEsol": 0.75}, {"member": "As in place of Si, with one Si vacancy, at charge 0", "note": "For As in place of Si, with one Si vacancy, at the boundary: in DD-PBE0, the program doubts its electronic state at its highest point along [1-10].", "r²SCAN": 0.63, "HSE06": 0.79, "DD-PBE0": 0.58, "PBEsol": 0.45}], "agreement": {"margin": 0.05, "all methods": {"on_each_member's_sign": {"agree": 2, "disagree": 0}, "on_each_pair's_order": {"agree": 1, "disagree": 0}}, "HSE06 against r²SCAN": {"on_each_member's_sign": {"agree": 2, "disagree": 0}, "on_each_pair's_order": {"agree": 1, "disagree": 0}, "mean_difference": 0.075, "mean_absolute_difference_as_percent_of_the_mean_size": 11.0, "mean_absolute_difference_in_changes_between_members_as_percent_of_their_mean_size": 60.7}, "DD-PBE0 against r²SCAN": {"on_each_member's_sign": {"agree": 2, "disagree": 0}, "on_each_pair's_order": {"agree": 1, "disagree": 0}, "mean_difference": -0.1, "mean_absolute_difference_as_percent_of_the_mean_size": 13.0, "mean_absolute_difference_in_changes_between_members_as_percent_of_their_mean_size": 35.7}, "PBEsol against r²SCAN": {"on_each_member's_sign": {"agree": 2, "disagree": 0}, "on_each_pair's_order": {"agree": 1, "disagree": 0}, "mean_difference": -0.17, "mean_absolute_difference_as_percent_of_the_mean_size": 22.1, "mean_absolute_difference_in_changes_between_members_as_percent_of_their_mean_size": 7.1}}}, {"quantity": "activation energy of that mover's dilute flux in the easiest direction less the perfect crystal's, in eV (with the segregation energy counted)", "methods_and_checks": ["r²SCAN forms and saddles in the DFT code, from a learned potential's search, with the other methods as single points on those structures, scaled to their own lattices. They're at 0 K, with one defect in a small periodic cell. Each migration barrier counts from the lowest state in its own cell, so a boundary that binds the mover can have a higher one than the crystal and still carry more. A migration barrier leaves out the cost of forming the defect. A charged cell has no correction for its images. DD-PBE0 is a dielectric-dependent hybrid, whose share of exact exchange, 0.085, is one over r²SCAN's electronic permittivity of the host. Too few measurements could be compared to pass or fail our migration barriers in semiconductors. The mean error of r²SCAN was 1.39 eV for 5 activation energies of guests in polycrystalline Si, two of them of one guest (51% of their size, with 4 of ours too low). A dopant's measured one includes the cost of forming the defect that carries it, which a migration barrier doesn't. Counted instead from the dopant on its site, as we did only afterwards, As's two values are 30 and 33% too low."], "members": [{"member": "Ge in place of Si, with one Si vacancy, at charge 0", "note": "For Ge in place of Si, with one Si vacancy, at the boundary: the final single point at its lowest form is magnetic, which lowers it by 0.06 eV in r²SCAN, and it wasn't relaxed in that state.", "r²SCAN": -0.19, "HSE06": -0.23, "DD-PBE0": -0.23, "PBEsol": -0.16}, {"member": "As in place of Si, with one Si vacancy, at charge 0", "note": "For As in place of Si, with one Si vacancy, at the boundary: in DD-PBE0, the program doubts its electronic state at its highest point along [1-10].", "r²SCAN": -0.36, "HSE06": -0.29, "DD-PBE0": -0.4, "PBEsol": -0.48}], "agreement": {"margin": 0.05, "all methods": {"on_each_member's_sign": {"agree": 2, "disagree": 0}, "on_each_pair's_order": {"agree": 1, "disagree": 0}}, "HSE06 against r²SCAN": {"on_each_member's_sign": {"agree": 2, "disagree": 0}, "on_each_pair's_order": {"agree": 1, "disagree": 0}, "mean_difference": 0.015, "mean_absolute_difference_as_percent_of_the_mean_size": 20.0, "mean_absolute_difference_in_changes_between_members_as_percent_of_their_mean_size": 64.7}, "DD-PBE0 against r²SCAN": {"on_each_member's_sign": {"agree": 2, "disagree": 0}, "on_each_pair's_order": {"agree": 1, "disagree": 0}, "mean_difference": -0.04, "mean_absolute_difference_as_percent_of_the_mean_size": 14.5, "mean_absolute_difference_in_changes_between_members_as_percent_of_their_mean_size": 0.0}, "PBEsol against r²SCAN": {"on_each_member's_sign": {"agree": 2, "disagree": 0}, "on_each_pair's_order": {"agree": 1, "disagree": 0}, "mean_difference": -0.045, "mean_absolute_difference_as_percent_of_the_mean_size": 27.3, "mean_absolute_difference_in_changes_between_members_as_percent_of_their_mean_size": 88.2}}}]}